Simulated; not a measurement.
{"material": "amorphous Si₉₃Mg₇ oxide", "family": "silicate, aluminate and oxynitride glasses", "design": {"Al": 0, "Mg": 7, "Sr": 0, "La": 0, "Y": 0, "Sc": 0, "Ta": 0, "Ti": 0, "nitrogen": 0}, "nominal_atomic_percent": {"Si": 31.74, "Mg": 2.39, "O": 65.87}, "method": "One small cell of this glass, which a learned potential quenched from the melt. r²SCAN in the DFT code relaxed the atoms without spin, in a cell whose volume the potential had set, and HSE06 was run on the result. A gap lies between a cell's highest filled and lowest empty levels at Γ, so tail and defect states count. The formation energy is from the elements' crystals and O₂ and N₂ molecules, with no correction. The quench is many orders of magnitude faster than any real melt's, and the glass has no hydrogen or pores, so a deposited film may be denser or lighter. This composition may crystallise or unmix when it is really melted.", "check_against_measurements": "None of these values has been checked against measurements.", "atoms_in_the_cell": {"Mg": 2, "O": 52, "Si": 25}, "shows_crystalline_order": false, "formation_energy_ev_per_atom": -2.887, "r2scan_gap_ev": 5.031, "hse06_gap_ev": 6.116, "relaxation": {"converged": true, "steps": 7, "energy_change_ev": -0.066, "largest_force_left_ev_per_angstrom": 0.044}, "structure_from_the_learned_potential": {"cubic_cell_side_angstrom": 10.595, "positions_angstrom": {"Mg": [[2.187, 7.979, 2.804], [0.575, 5.872, 3.855]], "O": [[3.505, 0.625, 7.176], [5.058, 6.861, 10.489], [8.645, 6.307, 9.807], [0.938, 7.735, 4.274], [10.353, 10.276, 10.177], [9.513, 1.682, 8.571], [5.115, 7.949, 2.337], [8.208, 6.332, 1.858], [2.064, 2.153, 5.617], [10.261, 4.254, 10.337], [4.984, 7.767, 6.725], [1.589, 8.965, 1.295], [3.684, 5.539, 6.114], [0.317, 5.956, 8.359], [7.698, 4.045, 2.868], [3.093, 3.393, 2.774], [9.805, 8.062, 0.732], [9.31, 5.764, 4.307], [9.38, 9.128, 5.121], [8.893, 4.244, 8.173], [4.66, 5.472, 3.039], [9.325, 2.392, 1.575], [2.143, 5.958, 2.695], [4.875, 9.604, 0.42], [6.191, 5.471, 6.821], [7.147, 8.217, 0.484], [0.947, 0.126, 7.951], [4.958, 1.582, 10.23], [1.244, 10.136, 5.214], [3.689, 7.566, 4.511], [1.262, 2.732, 1.105], [7.13, 2.473, 9.106], [6.27, 6.932, 4.587], [7.559, 7.975, 6.676], [4.316, 5.068, 8.673], [7.861, 1.669, 3.785], [2.342, 2.386, 8.267], [2.848, 0.107, 9.789], [1.351, 1.391, 3.326], [10.039, 1.442, 5.235], [5.848, 4.186, 10.573], [6.823, 2.112, 1.273], [3.477, 4.952, 0.656], [2.464, 7.445, 7.249], [7.629, 0.078, 5.838], [4.443, 3.215, 6.72], [3.336, 0.998, 1.614], [10.259, 4.653, 2.294], [1.084, 8.178, 9.388], [8.004, 2.5, 6.491], [9.044, 9.799, 7.841], [0.182, 8.092, 6.813]], "Si": [[0.489, 8.897, 0.153], [8.366, 2.722, 8.07], [1.008, 7.393, 7.998], [6.203, 2.596, 10.434], [6.351, 7.009, 6.225], [2.286, 2.093, 2.204], [7.917, 2.511, 2.395], [9.693, 5.224, 9.162], [4.693, 5.287, 10.235], [3.163, 2.213, 6.827], [1.009, 1.123, 4.884], [5.546, 8.162, 0.757], [10.441, 3.488, 1.134], [4.988, 6.949, 3.611], [8.452, 7.242, 0.545], [8.388, 1.434, 5.312], [0.342, 8.763, 5.333], [8.779, 5.251, 2.916], [3.595, 7.163, 6.157], [4.033, 0.396, 0.265], [10.072, 0.169, 8.661], [3.306, 4.931, 2.279], [4.72, 4.78, 7.127], [8.395, 9.346, 6.407], [2.379, 0.724, 8.396]]}}, "structure_relaxed_by_dft": {"cubic_cell_side_angstrom": 10.595, "positions_angstrom": {"Mg": [[2.184, 7.994, 2.811], [0.492, 5.926, 3.763]], "O": [[3.495, 0.632, 7.182], [5.054, 6.851, 10.516], [8.688, 6.331, 9.738], [0.948, 7.747, 4.279], [10.326, 10.231, 10.188], [9.508, 1.655, 8.597], [5.183, 7.942, 2.342], [8.137, 6.267, 1.76], [2.054, 2.169, 5.646], [10.27, 4.277, 10.345], [4.998, 7.77, 6.712], [1.59, 8.957, 1.289], [3.695, 5.553, 6.109], [0.362, 5.928, 8.32], [7.687, 4.035, 2.902], [3.068, 3.401, 2.796], [9.828, 7.996, 0.767], [9.228, 5.887, 4.242], [9.387, 9.139, 5.116], [8.933, 4.227, 8.153], [4.655, 5.479, 3.014], [9.304, 2.414, 1.563], [2.129, 5.963, 2.699], [4.874, 9.601, 0.448], [6.194, 5.471, 6.841], [7.162, 8.224, 0.429], [0.953, 0.135, 7.978], [4.973, 1.577, 10.224], [1.247, 10.141, 5.228], [3.694, 7.57, 4.486], [1.253, 2.736, 1.118], [7.145, 2.509, 9.128], [6.265, 6.896, 4.594], [7.568, 7.968, 6.659], [4.316, 5.081, 8.68], [7.88, 1.657, 3.792], [2.343, 2.387, 8.288], [2.868, 0.103, 9.795], [1.37, 1.378, 3.341], [10.044, 1.439, 5.246], [5.831, 4.179, 10.593], [6.807, 2.108, 1.3], [3.456, 4.944, 0.661], [2.487, 7.471, 7.24], [7.623, 0.072, 5.847], [4.424, 3.227, 6.746], [3.331, 1.017, 1.6], [10.228, 4.663, 2.312], [1.069, 8.16, 9.388], [8.016, 2.481, 6.509], [9.064, 9.784, 7.822], [0.188, 8.078, 6.805]], "Si": [[0.481, 8.868, 0.165], [8.383, 2.708, 8.084], [1.024, 7.387, 7.988], [6.213, 2.598, 10.455], [6.36, 7.002, 6.226], [2.277, 2.098, 2.211], [7.913, 2.515, 2.411], [9.729, 5.22, 9.141], [4.681, 5.28, 10.253], [3.155, 2.221, 6.853], [1.015, 1.129, 4.904], [5.571, 8.159, 0.753], [10.431, 3.506, 1.15], [5.001, 6.94, 3.602], [8.454, 7.22, 0.498], [8.396, 1.42, 5.323], [0.342, 8.77, 5.338], [8.722, 5.27, 2.893], [3.608, 7.177, 6.136], [4.048, 0.403, 0.268], [10.072, 0.142, 8.67], [3.289, 4.934, 2.285], [4.713, 4.792, 7.133], [8.398, 9.346, 6.395], [2.386, 0.729, 8.414]]}}, "run_times": ["a learned potential's quench at 7 K/ps in LAMMPS, 4 melts to a run, 4 runs (399 to 401 atoms): 3,628 to 5,096 s each on 4 vCPUs (AMD EPYC).", "a learned potential's quench of 6 small cells in LAMMPS (79 atoms): 237 s on 4 vCPUs (AMD EPYC).", "r²SCAN relaxation, 6 runs (79 atoms): 30 to 71 s each on 16 vCPUs (AMD EPYC, Intel Xeon).", "r²SCAN single point, 6 runs (79 atoms): 7 to 15 s each on 16 vCPUs (Intel Xeon).", "HSE06 single point, 6 runs (79 atoms): 19 to 40 s each on 16 vCPUs (Intel Xeon)."]}